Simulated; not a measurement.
{"material": "Pnma NiSi(111) on R-3m Bi₂Te₂S(0001)", "family": "metals on semiconductors and insulators", "design": {"substrate": "Bi2Te2S", "film": "NiSi", "fit": 1}, "method": "One abrupt interface between two stoichiometric slabs in vacuum, at 0 K, with the film strained to the substrate. Indices are on the axes of each space group's standard setting. Each crystal was relaxed beforehand in r²SCAN+rVV10 in VASP. The learned potential PET-MAD ranked its faces and endings, and with D3 chose the arrangement, and but for magnetic metals and some other magnets set the film's thinning and inner displacements and each slab's far face, which DFT holds as they are. r²SCAN+rVV10 in our DFT code (PAW, 480 eV, dipole correction) relaxed up to 6 Å on each side of the interface, and the same atoms of each slab alone, for up to three pairs of endings. The values are those of the pair with the highest work of separation less the cost of its two cuts, which is the potential's less what the bare slabs gain in DFT. Band edges are those of the unstrained bulk crystals in HSE06, plus any spin–orbit shift, lined up by the atoms' potentials in each slab's middle, and followed to the interface along any field there. The spin–orbit shifts of Bi₂Te₂S are HSE06's own, on that build. They're how far the whole zone's edges move, against the mean potential, when the coupling is turned on.", "check_against_measurements": {"summary": "The barriers were compared with published measurements on 249 pairs, whatever face was measured and with a pair's two barriers related by its measured gap, and were 0.45 eV off for electrons and 0.53 for holes (root mean square), with the largest misses on wide gaps. Their differences between two substrates under one metal beat predicting none, though for electrons only narrowly without the gaps of over 5 eV, but those between two metals on one substrate didn't: they were 0.44 eV off against 0.38, though 70% of those measured at 0.2 eV or more had the right sign. The works were compared with those of 62 pairs, mostly from liquid drops on ceramics or glass and then raised by 28% (the median by which the solid metals' calculated surface energies exceed their liquids' measured surface tensions), and were 0.76 J/m² too high on average, most of all on nitrides, SiC and diamond, and their differences were worse than predicting none (1.04 against 0.54 J/m²). The dipole is unchecked. Where two metals' barriers were calculated to differ by 0.65 eV or more, the measured difference was typically a third of that, so a ranking of metals is the calculation's, and may not hold in real contacts. The 25 electron barriers that were calculated at 0.6 eV or less, with 1.5 eV or more for holes, were 0.5 eV too low on average. About a fifth of the library was added after this comparison: most of its magnets, ordered alloys and semimetals, every crystal of over 24 atoms, and those with Pr, Nd or a noble gas. Eleven electron barriers with those metals, seven of them Cr's, were then 0.77 eV off, or 0.43 without Cr on BN, which was 2.2 eV too low. Three more were stopped unfinished.", "properties": {"electron barrier": {"bar": "missed, with an error in a change of substrate of 0.63 eV, against a bar of 0.40 and 1.31 for predicting no change", "least_change_taken_as_resolved": "0.65 eV"}, "hole barrier": {"bar": "missed, with an error in a change of substrate of 0.80 eV, against a bar of 0.40 and 1.71 for predicting no change", "least_change_taken_as_resolved": "0.8 eV"}}, "failed": {"a barrier's change between two metals on one substrate": "an error of 0.44 eV, against a bar of 0.40 and 0.38 for predicting no change", "work of separation": "an error in a change of 1.04 J/m², against a bar of 0.45 and 0.54 for predicting no change"}}, "known_limit": "Against measurements of liquid metals on crystals with a gap, this method's works of separation did worse than predicting no change. They are those of ideal, clean faces, and can be many times the measured ones, above all on diamond, SiC and nitrides. Our DFT code often warns that a k-mesh, which is shifted off Γ, lacks the crystal's symmetry. For 107 bulk crystals with that warning, the HSE06 gaps were within 0.1 eV of VASP's. Its effect on the slabs is untested.", "warnings": ["Nothing tests how far the two crystals would react in time, or whether this interface could be grown. Other faces, endings or oxygen contents can give very different values."], "caution": "Some of these results are doubtful; see the notes after them.", "substrate": {"formula": "Bi2Te2S", "space_group": "R-3m", "lattice_lengths_A": [4.259, 4.259, 30.581], "face": "(0001)", "cells_in_the_ending": 1, "outer_planes_before_relaxing": "Te, Bi at 1.8 Å", "on_the_relaxed_bare_face": "each element's outermost atom lies at a depth of 0.0 Å for Te, 1.8 Å for Bi and 3.5 Å for S", "hse06_gap_eV": 0.14, "r2scan_rvv10_gap_without_spin_orbit_coupling_eV": 0.61, "spin_orbit_coupling_included": true, "bare_ionisation_energy_eV": 5.33, "bare_electron_affinity_eV": 5.2}, "film": {"formula": "NiSi", "space_group": "Pnma", "lattice_lengths_A": [5.109, 3.329, 5.567], "face": "(111)", "cells_in_the_ending": 1, "outer_planes_before_relaxing": "Ni₂, NiSi at 1.1 Å, NiSi₂ at 1.4 Å, Si at 1.8 Å", "on_the_relaxed_bare_face": "each element's outermost atom lies at a depth of 0.0 Å for Ni and 0.7 Å for Si", "note": "The lattice lengths are the unstrained crystal's, and the bare levels the strained film's.", "bare_work_function_eV": 4.48}, "fit": "3 cells of NiSi(111) on 7 of Bi₂Te₂S(0001), with [10-1] along [10-10], in 110.0 Å² and 225 atoms; the film is strained by +1.5% and −4.9% in the plane and +1.3% along its normal", "values": {"electron_barrier_eV": null, "hole_barrier_eV": null, "work_of_separation_J_per_m2": 1.0, "shortest_distance_across_A": 2.44, "interface_dipole_eV": null}, "standard_errors": {"electron_barrier_eV": null, "hole_barrier_eV": null, "interface_dipole_eV": null}, "definitions": {"electron_barrier_eV": "The substrate's conduction edge less the Fermi level.", "hole_barrier_eV": "The Fermi level less the substrate's valence edge.", "work_of_separation_J_per_m2": "The energy to part the interface into two relaxed slabs, with the film still strained.", "shortest_distance_across_A": "The shortest distance between an atom of the substrate and one of the film.", "interface_dipole_eV": "How far joining raises the film's levels against the substrate's, from where a common vacuum level puts them.", "standard_errors": "Rough allowances for tied endings, a field in a slab, charge in r²SCAN's bands or a semimetal's gap on the k-mesh. They aren't statistical, and leave out the method's own error."}, "search": ["the learned potential PET-MAD, with D3's dispersion, relaxed 48 placings of 3 pairs of endings, and has a work of separation of 1.14 J/m² for this one", "Bi₂Te₂S ends, before relaxing and in one cell of its face, in Te, Bi at 1.8 Å", "NiSi ends, before relaxing and in one cell of its face, in Ni₂, NiSi at 1.1 Å, NiSi₂ at 1.4 Å, Si at 1.8 Å"], "other_endings": null, "bonding": "shortest distance across 2.44 Å (Ni–Te, the film's atom first); contacts within 1.17 times their covalent radii and 0.7 Å of both atoms' shortest: Ni–Te 8.2 per nm² at 2.44–2.81 Å", "structure": {"cell_A": [[0.0, 7.377, 0.0], [-14.907, -3.689, 0.0], [0.0, 0.0, 56.0]], "symbols": "Te Bi S Bi Te Te Bi S Bi Te Te Bi S Bi Te Te Bi S Bi Te Te Bi S Bi Te Te Bi S Bi Te Te Bi S Bi Te Te Bi S Bi Te Te Bi S Bi Te Te Bi S Bi Te Te Bi S Bi Te Te Bi S Bi Te Te Bi S Bi Te Te Bi S Bi Te Te Bi S Bi Te Te Bi S Bi Te Te Bi S Bi Te Te Bi S Bi Te Te Bi S Bi Te Te Bi S Bi Te Te Bi S Bi Te Si Ni Si Si Ni Si Ni Ni Si Ni Si Si Ni Si Ni Ni Si Ni Si Si Ni Si Ni Ni Si Ni Si Si Ni Si Ni Ni Si Ni Si Si Ni Si Ni Ni Si Ni Si Si Ni Si Ni Ni Si Ni Si Si Ni Si Ni Ni Si Ni Si Si Ni Si Ni Ni Si Ni Si Si Ni Si Ni Ni Si Ni Si Si Ni Si Ni Ni Si Ni Si Si Ni Si Ni Ni Si Ni Si Si Ni Si Ni Ni Si Ni Si Si Ni Si Ni Ni Si Ni Si Si Ni Si Ni Ni Si Ni Si Si Ni Si Ni Ni", "substrate_atoms": 105, "positions_from_the_learned_potential_A": [[-10.64, 3.69, 7.52], [-10.64, 1.24, 9.29], [-12.77, 2.46, 11.03], [-10.65, 3.69, 12.75], [-10.65, 1.23, 14.53], [-12.78, 2.46, 17.71], [-12.78, 0.0, 19.49], [-10.65, 1.23, 21.22], [-12.78, 2.46, 22.95], [-12.78, 0.0, 24.72], [-10.65, 1.23, 27.9], [-12.78, 2.46, 29.68], [-12.67, -0.01, 31.56], [-10.59, 1.19, 33.1], [-12.9, 2.32, 35.08], [-6.38, 3.69, 7.52], [-6.38, 1.24, 9.29], [-8.51, 2.46, 11.03], [-6.39, 3.69, 12.75], [-6.39, 1.23, 14.53], [-8.52, 2.46, 17.71], [-8.52, 0.0, 19.49], [-6.39, 1.23, 21.22], [-8.52, 2.46, 22.95], [-8.52, 0.0, 24.72], [-6.39, 1.23, 27.9], [-8.52, 2.46, 29.68], [-8.66, 0.1, 31.47], [-6.46, 1.32, 33.14], [-8.36, 2.61, 35.08], [-8.51, 0.0, 7.52], [-8.51, 4.92, 9.29], [-10.64, -1.23, 11.03], [-8.52, -0.0, 12.75], [-8.52, 4.92, 14.53], [-10.65, -1.23, 17.71], [-10.65, 3.69, 19.49], [-8.52, 4.92, 21.22], [-10.65, -1.23, 22.95], [-10.65, 3.69, 24.72], [-8.52, 4.92, 27.9], [-10.65, -1.23, 29.68], [-10.69, 3.69, 31.44], [-8.49, 4.89, 33.11], [-10.62, -1.2, 34.97], [-2.12, 3.69, 7.52], [-2.12, 1.24, 9.29], [-4.25, 2.46, 11.03], [-2.13, 3.69, 12.75], [-2.13, 1.23, 14.53], [-4.26, 2.46, 17.71], [-4.26, 0.0, 19.49], [-2.13, 1.23, 21.22], [-4.26, 2.46, 22.95], [-4.26, 0.0, 24.72], [-2.13, 1.23, 27.9], [-4.26, 2.46, 29.68], [-4.28, 0.06, 31.36], [-2.09, 1.17, 33.06], [-4.26, 2.53, 34.78], [-4.25, 0.0, 7.52], [-4.25, 4.92, 9.29], [-6.38, -1.23, 11.03], [-4.26, -0.0, 12.75], [-4.26, 4.92, 14.53], [-6.39, -1.23, 17.71], [-6.39, 3.69, 19.49], [-4.26, 4.92, 21.22], [-6.39, -1.23, 22.95], [-6.39, 3.69, 24.72], [-4.26, 4.92, 27.9], [-6.39, -1.23, 29.68], [-6.42, 3.68, 31.47], [-4.3, 5.01, 33.06], [-6.39, -1.27, 34.93], [-12.77, 0.0, 7.52], [-12.77, -2.45, 9.29], [-14.9, -1.23, 11.03], [-12.78, -0.0, 12.75], [-12.78, -2.46, 14.53], [-0.0, 2.46, 17.71], [-14.91, -3.69, 19.49], [-12.78, -2.46, 21.22], [-0.0, 2.46, 22.95], [-14.91, -3.69, 24.72], [-12.78, -2.46, 27.9], [-14.91, -1.23, 29.68], [-14.84, 3.68, 31.48], [-12.84, -2.56, 33.17], [-0.1, 2.31, 35.03], [-14.9, -3.69, 7.52], [-14.9, 1.24, 9.29], [-2.12, 6.15, 11.03], [-0.0, 7.38, 12.75], [-14.91, 1.23, 14.53], [-2.13, 6.15, 17.71], [-2.13, 3.69, 19.49], [-0.0, 4.92, 21.22], [-2.13, 6.15, 22.95], [-2.13, 3.69, 24.72], [-0.0, 4.92, 27.9], [-2.13, 6.15, 29.68], [-2.13, 3.64, 31.38], [-0.01, 4.8, 33.19], [-2.13, 6.11, 34.94], [-12.22, -0.65, 48.48], [-14.42, -0.48, 48.27], [-9.1, -1.87, 48.26], [-11.7, 2.54, 48.17], [-11.36, -2.63, 47.93], [-8.68, 1.04, 47.76], [-10.39, -0.38, 47.1], [-12.57, 0.89, 46.73], [-14.32, -0.66, 46.05], [-11.6, 3.19, 45.81], [-11.46, -1.92, 45.73], [-8.88, -1.34, 45.59], [-8.71, 0.9, 45.4], [-10.95, 1.03, 45.21], [-12.7, -0.47, 44.5], [-14.88, 0.81, 44.23], [-11.62, 2.98, 43.54], [-8.9, -0.59, 43.3], [-13.69, -2.05, 43.17], [-11.16, -1.4, 43.07], [-10.98, 0.83, 42.93], [-13.24, 0.95, 42.69], [-0.04, 3.11, 42.01], [-12.15, -2.98, 41.73], [-8.9, -0.81, 41.04], [-11.16, -0.68, 40.8], [-10.97, 1.56, 40.64], [-13.39, -1.51, 40.56], [-13.23, 0.74, 40.44], [-10.52, 4.55, 40.19], [-12.24, 3.0, 39.47], [-9.39, 0.63, 39.25], [-11.18, -0.87, 38.49], [-13.45, -0.83, 38.35], [-13.21, 1.39, 38.14], [-10.65, 2.07, 37.98], [-10.45, 4.35, 37.97], [-12.68, -2.86, 37.71], [-9.45, -0.61, 37.11], [-11.7, 0.55, 36.72], [-7.25, 3.04, 48.48], [-9.45, 3.21, 48.27], [-4.13, 1.82, 48.26], [-6.73, -1.15, 48.17], [-6.39, 1.06, 47.93], [-3.71, 4.73, 47.76], [-5.42, 3.31, 47.1], [-7.6, 4.58, 46.73], [-9.35, 3.03, 46.05], [-6.63, -0.5, 45.81], [-6.49, 1.77, 45.73], [-3.91, 2.35, 45.59], [-3.74, 4.59, 45.4], [-5.98, 4.72, 45.21], [-7.73, 3.22, 44.5], [-9.91, 4.5, 44.23], [-6.65, -0.71, 43.54], [-3.93, 3.1, 43.3], [-8.72, 1.63, 43.17], [-6.19, 2.29, 43.07], [-6.01, 4.52, 42.93], [-8.27, 4.64, 42.69], [-9.97, 3.11, 42.0], [-7.18, 0.71, 41.72], [-3.94, 2.87, 41.04], [-6.2, 3.0, 40.78], [-6.0, 5.23, 40.65], [-8.41, 2.2, 40.52], [-8.26, 4.44, 40.41], [-5.54, 0.86, 40.19], [-7.24, -0.69, 39.5], [-4.43, 4.3, 39.26], [-6.21, 2.79, 38.45], [-8.47, 2.88, 38.28], [-8.27, 5.16, 38.1], [-5.67, 5.74, 38.0], [-5.47, 0.64, 37.97], [-7.72, 0.76, 37.65], [-4.41, 3.06, 37.15], [-6.75, 4.24, 36.73], [-2.28, 6.73, 48.48], [-4.48, -0.48, 48.27], [-14.07, 1.82, 48.26], [-1.76, 2.54, 48.17], [-1.42, 4.75, 47.93], [-13.65, -2.65, 47.76], [-0.45, 7.0, 47.1], [-2.63, 0.89, 46.73], [-4.38, -0.66, 46.05], [-1.66, 3.19, 45.81], [-1.52, 5.46, 45.73], [-13.85, 2.35, 45.59], [-13.68, -2.79, 45.4], [-1.02, 1.03, 45.21], [-2.76, -0.47, 44.5], [-4.94, 0.81, 44.23], [-1.68, 2.98, 43.54], [-13.87, 3.1, 43.3], [-3.75, 5.32, 43.17], [-1.22, 5.98, 43.07], [-1.04, 0.83, 42.93], [-3.3, 0.95, 42.69], [-5.01, -0.58, 42.0], [-2.21, 4.4, 41.72], [-13.88, 2.87, 41.04], [-1.22, 6.69, 40.77], [-1.06, 1.56, 40.65], [-3.44, 5.88, 40.54], [-3.3, 0.75, 40.41], [-0.57, 4.54, 40.19], [-2.31, 3.01, 39.48], [-14.38, -3.08, 39.26], [-1.2, 6.48, 38.44], [-3.49, -0.82, 38.32], [-3.24, 1.41, 38.06], [-0.72, 2.08, 38.05], [-0.51, 4.33, 37.97], [-2.74, 4.5, 37.64], [-14.27, 3.03, 37.11], [-1.63, 0.55, 36.71]], "relaxed_positions_A": [[-10.64, 3.69, 7.52], [-10.64, 1.24, 9.29], [-12.77, 2.46, 11.03], [-10.65, 3.69, 12.75], [-10.65, 1.23, 14.53], [-12.78, 2.46, 17.71], [-12.78, 0.0, 19.49], [-10.65, 1.23, 21.22], [-12.78, 2.46, 22.95], [-12.78, 0.0, 24.72], [-10.65, 1.23, 27.9], [-12.78, 2.46, 29.68], [-12.63, 0.04, 31.51], [-10.58, 1.2, 33.06], [-12.91, 2.29, 35.13], [-6.38, 3.69, 7.52], [-6.38, 1.24, 9.29], [-8.51, 2.46, 11.03], [-6.39, 3.69, 12.75], [-6.39, 1.23, 14.53], [-8.52, 2.46, 17.71], [-8.52, 0.0, 19.49], [-6.39, 1.23, 21.22], [-8.52, 2.46, 22.95], [-8.52, 0.0, 24.72], [-6.39, 1.23, 27.9], [-8.52, 2.46, 29.68], [-8.65, 0.08, 31.5], [-6.46, 1.31, 33.18], [-8.36, 2.57, 35.11], [-8.51, 0.0, 7.52], [-8.51, 4.92, 9.29], [-10.64, -1.23, 11.03], [-8.52, 0.0, 12.75], [-8.52, 4.92, 14.53], [-10.65, -1.23, 17.71], [-10.65, 3.69, 19.49], [-8.52, 4.92, 21.22], [-10.65, -1.23, 22.95], [-10.65, 3.69, 24.72], [-8.52, 4.92, 27.9], [-10.65, -1.23, 29.68], [-10.67, 3.72, 31.39], [-8.48, 4.87, 33.13], [-10.63, -1.17, 34.95], [-2.12, 3.69, 7.52], [-2.12, 1.24, 9.29], [-4.25, 2.46, 11.03], [-2.13, 3.69, 12.75], [-2.13, 1.23, 14.53], [-4.26, 2.46, 17.71], [-4.26, 0.0, 19.49], [-2.13, 1.23, 21.22], [-4.26, 2.46, 22.95], [-4.26, 0.0, 24.72], [-2.13, 1.23, 27.9], [-4.26, 2.46, 29.68], [-4.27, 0.06, 31.32], [-2.07, 1.16, 33.05], [-4.24, 2.54, 34.78], [-4.25, 0.0, 7.52], [-4.25, 4.92, 9.29], [-6.38, -1.23, 11.03], [-4.26, 0.0, 12.75], [-4.26, 4.92, 14.53], [-6.39, -1.23, 17.71], [-6.39, 3.69, 19.49], [-4.26, 4.92, 21.22], [-6.39, -1.23, 22.95], [-6.39, 3.69, 24.72], [-4.26, 4.92, 27.9], [-6.39, -1.23, 29.68], [-6.4, 3.66, 31.42], [-4.31, 5.01, 33.08], [-6.39, -1.3, 34.96], [-12.77, 0.0, 7.52], [-12.77, -2.45, 9.29], [-14.9, -1.23, 11.03], [-12.78, 0.0, 12.75], [-12.78, -2.46, 14.53], [0.0, 2.46, 17.71], [-14.91, -3.69, 19.49], [-12.78, -2.46, 21.22], [0.0, 2.46, 22.95], [-14.91, -3.69, 24.72], [-12.78, -2.46, 27.9], [-14.91, -1.23, 29.68], [-14.85, 3.63, 31.48], [-12.89, -2.61, 33.2], [-0.13, 2.21, 35.09], [-14.9, -3.69, 7.52], [-14.9, 1.24, 9.29], [-2.12, 6.15, 11.03], [0.0, 7.38, 12.75], [-14.91, 1.23, 14.53], [-2.13, 6.15, 17.71], [-2.13, 3.69, 19.49], [0.0, 4.92, 21.22], [-2.13, 6.15, 22.95], [-2.13, 3.69, 24.72], [0.0, 4.92, 27.9], [-2.13, 6.15, 29.68], [-2.14, 3.66, 31.36], [-0.02, 4.76, 33.24], [-2.13, 6.11, 34.95], [-12.23, -0.62, 48.54], [-14.43, -0.46, 48.32], [-9.11, -1.85, 48.32], [-11.71, 2.56, 48.22], [-11.37, -2.6, 47.99], [-8.69, 1.06, 47.81], [-10.4, -0.36, 47.15], [-12.58, 0.91, 46.79], [-14.33, -0.64, 46.11], [-11.61, 3.21, 45.87], [-11.47, -1.9, 45.78], [-8.89, -1.32, 45.65], [-8.72, 0.92, 45.45], [-10.96, 1.05, 45.27], [-12.71, -0.45, 44.55], [-14.89, 0.83, 44.29], [-11.63, 3.0, 43.6], [-8.91, -0.57, 43.36], [-13.7, -2.03, 43.22], [-11.17, -1.38, 43.12], [-10.99, 0.85, 42.98], [-13.25, 0.97, 42.75], [-0.04, 3.12, 42.05], [-12.16, -2.98, 41.78], [-8.9, -0.8, 41.07], [-11.16, -0.67, 40.84], [-10.98, 1.57, 40.67], [-13.39, -1.51, 40.6], [-13.24, 0.74, 40.48], [-10.54, 4.55, 40.25], [-12.25, 2.97, 39.47], [-9.4, 0.61, 39.27], [-11.16, -0.91, 38.52], [-13.43, -0.86, 38.39], [-13.22, 1.34, 38.16], [-10.62, 2.05, 37.96], [-10.45, 4.3, 38.06], [-12.67, -2.86, 37.75], [-9.45, -0.65, 37.12], [-11.69, 0.5, 36.75], [-7.26, 3.06, 48.54], [-9.46, 3.23, 48.32], [-4.14, 1.84, 48.32], [-6.74, -1.12, 48.22], [-6.4, 1.08, 47.99], [-3.72, 4.75, 47.81], [-5.43, 3.33, 47.15], [-7.61, 4.6, 46.79], [-9.36, 3.05, 46.11], [-6.64, -0.48, 45.87], [-6.5, 1.79, 45.78], [-3.92, 2.37, 45.65], [-3.75, 4.61, 45.45], [-5.99, 4.74, 45.27], [-7.74, 3.24, 44.55], [-9.92, 4.52, 44.29], [-6.66, -0.69, 43.6], [-3.94, 3.12, 43.36], [-8.73, 1.66, 43.22], [-6.2, 2.31, 43.12], [-6.02, 4.54, 42.98], [-8.28, 4.66, 42.75], [-9.97, 3.12, 42.05], [-7.19, 0.72, 41.78], [-3.95, 2.88, 41.08], [-6.21, 3.01, 40.81], [-6.0, 5.23, 40.69], [-8.42, 2.19, 40.57], [-8.28, 4.45, 40.44], [-5.56, 0.87, 40.24], [-7.24, -0.71, 39.52], [-4.44, 4.29, 39.28], [-6.18, 2.75, 38.49], [-8.45, 2.84, 38.34], [-8.28, 5.12, 38.11], [-5.66, 5.72, 38.01], [-5.47, 0.6, 38.04], [-7.72, 0.73, 37.66], [-4.41, 3.05, 37.16], [-6.76, 4.19, 36.75], [-2.29, 6.75, 48.54], [-4.49, -0.46, 48.32], [-14.08, 1.84, 48.32], [-1.77, 2.56, 48.22], [-1.43, 4.77, 47.99], [-13.66, -2.62, 47.81], [-0.46, 7.02, 47.15], [-2.64, 0.91, 46.79], [-4.39, -0.64, 46.11], [-1.67, 3.21, 45.87], [-1.53, 5.48, 45.78], [-13.86, 2.37, 45.65], [-13.69, -2.77, 45.45], [-1.03, 1.05, 45.27], [-2.77, -0.45, 44.55], [-4.95, 0.83, 44.29], [-1.69, 3.0, 43.6], [-13.88, 3.12, 43.36], [-3.76, 5.34, 43.22], [-1.23, 6.0, 43.12], [-1.05, 0.85, 42.98], [-3.31, 0.97, 42.75], [-5.01, -0.57, 42.05], [-2.22, 4.4, 41.78], [-13.87, 2.88, 41.07], [-1.22, 6.7, 40.82], [-1.06, 1.56, 40.7], [-3.44, 5.88, 40.57], [-3.31, 0.75, 40.45], [-0.6, 4.55, 40.25], [-2.32, 2.98, 39.5], [-14.4, -3.07, 39.29], [-1.19, 6.45, 38.49], [-3.48, -0.85, 38.35], [-3.26, 1.37, 38.06], [-0.73, 2.09, 38.07], [-0.51, 4.31, 38.06], [-2.74, 4.48, 37.69], [-14.25, 3.02, 37.17], [-1.58, 0.51, 36.76]], "largest_force_eV_per_A": 0.017}, "notes_on_the_results": {"warnings": ["Spin–orbit coupling may close or invert Bi₂Te₂S's gap, so its edges may be out by a few tenths of an eV.", "The Fermi level has reached r²SCAN's own conduction band, whose carriers hold it back, so the barriers are less sure. The edges are read just behind the relaxed atoms.", "The comparison with measurements had no search of the whole zone, and took every spin–orbit shift from r²SCAN, so it doesn't test how the edges of Bi₂Te₂S are found here."], "why_null": "Values of electron_barrier_eV, hole_barrier_eV, interface_dipole_eV and other_endings that aren't known to be sound are left out."}, "run_times": ["structure search with the learned potential PET-MAD and D3 (225 atoms): 328 s on 16 vCPUs (Intel Xeon).", "r²SCAN+rVV10 potentials and edges of a bulk crystal in our DFT code (5 atoms): 14 s on 16 vCPUs (AMD EPYC).", "HSE06 band edges of a bulk crystal in our DFT code (5 atoms): 16 s on 16 vCPUs (AMD EPYC).", "r²SCAN+rVV10 relaxation of a slab in our DFT code, 7 runs (105 to 225 atoms): 76 to 1,223 s each on 16 vCPUs (AMD EPYC, Intel Xeon).", "r²SCAN+rVV10 single point of a slab in our DFT code, 3 runs (225 atoms): 551 to 707 s each on 60 vCPUs (Intel Xeon).", "r²SCAN+rVV10 single point of a slab in our DFT code, 4 runs (105 to 120 atoms): 71 to 178 s each on 16 vCPUs (AMD EPYC).", "HSE06 band edges of Bi₂Te₂S, at listed points and over the zone, in our DFT code (5 atoms): 21 s on 16 vCPUs (Intel Xeon).", "HSE06 band edges of Bi₂Te₂S over the zone, without and with spin–orbit coupling, each started from r²SCAN, in our DFT code (5 atoms): 418 s on 16 vCPUs (Intel Xeon)."]}